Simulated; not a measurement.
{"material": "Fd-3m Si(110) on Pn-3m SiC₂N₄(110)", "family": "junctions of semiconductors and insulators", "design": {"substrate": "SiC2N4", "film": "Si", "fit": 1}, "method": "One abrupt interface between two stoichiometric slabs in vacuum, at 0 K, with the film strained to the substrate. Indices are on the axes of each space group's standard setting. Each crystal was relaxed beforehand in r²SCAN+rVV10 in VASP. The learned potential PET-MAD ranked its faces and endings, and with D3 chose the arrangement, and but for magnetic metals and some other magnets set the film's thinning and inner displacements and each slab's far face, which DFT holds as they are. r²SCAN+rVV10 in our DFT code (PAW, 480 eV, dipole correction) relaxed up to 6 Å on each side of the interface, and the same atoms of each slab alone, for up to three pairs of endings. The values are those of the pair with the highest work of separation less the cost of its two cuts, which is the potential's less what the bare slabs gain in DFT. Band edges are those of the unstrained bulk crystals in HSE06, plus any spin–orbit shift from r²SCAN in VASP, lined up by the atoms' potentials in each slab's middle, and followed to the interface along any field there.", "check_against_measurements": {"summary": "The valence offsets were compared with published measurements on 103 pairs, whatever face was measured, and the conduction offsets on 40, many of them derived from measured gaps. They were 0.91 and 0.93 eV off (root mean square). Half of the valence offsets were within 0.38 eV, but 19 missed by over 1 eV, and the worst by 3.9 eV. Sorted afterwards, those with a face that is said to be made neutral by a partly filled plane, or with a warning of a field, did no better than predicting no change, and those with a gap of over 6 eV were about 1.2 eV off. The work and the dipole are unchecked. About a fifth of the library was added after this comparison: most of its magnets, ordered alloys and semimetals, every crystal of over 24 atoms, and those with Pr, Nd or a noble gas.", "properties": {"valence offset": {"bar": "missed, with a mean error in a change of 0.92 eV, against a bar of 0.35 and 1.76 for predicting no change", "least_change_taken_as_resolved": "0.95 eV"}, "conduction offset": {"bar": "missed, with a mean error in a change of 0.70 eV, against a bar of 0.35 and 1.42 for predicting no change", "least_change_taken_as_resolved": "0.95 eV"}}}, "known_limit": "Our DFT code often warns that a k-mesh, which is shifted off Γ, lacks the crystal's symmetry. For 107 bulk crystals with that warning, the HSE06 gaps were within 0.1 eV of VASP's. Its effect on the slabs is untested.", "warnings": ["Nothing tests how far the two crystals would react in time, or whether this interface could be grown. Other faces, endings or oxygen contents can give very different values."], "caution": "Some of these results are doubtful; see the notes after them.", "substrate": {"formula": "SiC2N4", "space_group": "Pn-3m", "lattice_lengths_A": [6.639, 6.639, 6.639], "face": "(110)", "cells_in_the_ending": 1, "outer_planes_before_relaxing": "N, C at 1.0 Å, N at 2.0 Å (the cut goes through a plane of N₂, and leaves it partly filled, with N)", "on_the_relaxed_bare_face": "each element's outermost atom lies at a depth of 0.0 Å for N, 0.0 Å for C and 0.7 Å for Si", "hse06_gap_eV": 5.56, "r2scan_rvv10_gap_without_spin_orbit_coupling_eV": 4.79, "spin_orbit_coupling_included": false, "bare_ionisation_energy_eV": 7.18, "bare_electron_affinity_eV": 1.62}, "film": {"formula": "Si", "space_group": "Fd-3m", "lattice_lengths_A": [5.431, 5.431, 5.431], "face": "(110)", "cells_in_the_ending": 1, "outer_planes_before_relaxing": "Si₂, Si₂ at 1.9 Å", "note": "The lattice lengths are the unstrained crystal's, and the bare levels the strained film's.", "hse06_gap_eV": 1.12, "r2scan_rvv10_gap_without_spin_orbit_coupling_eV": 0.72, "spin_orbit_coupling_included": false, "bare_ionisation_energy_eV": 5.5, "bare_electron_affinity_eV": 4.38}, "fit": "3 cells of Si(110) on 1 of SiC₂N₄(110), with [1-1-2] along [001], in 62.3 Å² and 134 atoms; the film is strained by −0.2% and −0.2% in the plane and +0.2% along its normal", "values": {"valence_offset_eV": 2.3, "conduction_offset_eV": -2.15, "work_of_separation_J_per_m2": 0.88, "shortest_distance_across_A": 1.85, "interface_dipole_eV": 0.61, "alignment": "straddling (type I), with the lower conduction edge in Si and the higher valence edge in Si"}, "standard_errors": {"valence_offset_eV": 0.08, "conduction_offset_eV": 0.08, "interface_dipole_eV": 0.08}, "definitions": {"valence_offset_eV": "The film's valence edge less the substrate's.", "conduction_offset_eV": "The film's conduction edge less the substrate's.", "work_of_separation_J_per_m2": "The energy to part the interface into two relaxed slabs, with the film still strained.", "shortest_distance_across_A": "The shortest distance between an atom of the substrate and one of the film.", "interface_dipole_eV": "How far joining raises the film's levels against the substrate's, from where a common vacuum level puts them.", "standard_errors": "Rough allowances for tied endings, a field in a slab, charge in r²SCAN's bands or a semimetal's gap on the k-mesh. They aren't statistical, and leave out the method's own error."}, "search": ["the learned potential PET-MAD, with D3's dispersion, relaxed 32 placings, and has a work of separation of 0.91 J/m² for this one", "SiC₂N₄ ends, before relaxing and in one cell of its face, in N, C at 1.0 Å, N at 2.0 Å (the cut goes through a plane of N₂, and leaves it partly filled, with N)", "Si ends, before relaxing and in one cell of its face, in Si₂, Si₂ at 1.9 Å", "the far face of Si, away from the interface, is capped with hydrogen, which the count of atoms includes"], "other_endings": [], "bonding": "shortest distance across 1.85 Å (Si–N, the film's atom first); contacts within 1.17 times their covalent radii and 0.7 Å of both atoms' shortest: Si–N 3.2 per nm² at 1.85–1.92 Å, Si–Si 1.6 per nm² at 2.38 Å", "structure": {"cell_A": [[6.639, 0.0, 0.0], [0.0, 9.39, 0.0], [0.0, 0.0, 56.0]], "symbols": "N C N Si Si C C N N N N N N C C N N Si Si C C N N N N N N C C N N Si Si C C N N N N N N C C N N Si Si C C N N N N N C N Si Si Si Si Si Si Si Si Si Si Si Si Si Si Si Si Si Si Si Si Si Si Si Si H H Si Si Si Si Si Si Si Si Si Si Si Si Si Si Si Si Si Si Si Si Si Si Si Si H H Si Si Si Si Si Si Si Si Si Si Si Si Si Si Si Si Si Si Si Si Si Si Si Si H H", "substrate_atoms": 56, "positions_from_the_learned_potential_A": [[1.83, 4.97, 6.99], [1.46, 5.06, 8.1], [1.13, 5.14, 9.33], [6.59, 5.15, 10.43], [3.69, 0.44, 10.96], [4.73, 7.36, 10.56], [5.07, 2.67, 10.33], [3.88, 8.24, 10.81], [5.46, 6.46, 10.35], [4.66, 1.5, 10.21], [5.55, 3.74, 10.4], [2.43, 1.0, 11.86], [0.52, 5.23, 12.02], [1.7, 0.45, 12.69], [1.46, 4.98, 12.75], [0.97, 0.0, 13.49], [2.35, 4.69, 13.49], [0.0, 0.0, 14.86], [3.32, 4.69, 14.86], [4.98, 2.35, 14.86], [4.98, 7.04, 14.86], [4.29, 3.33, 14.86], [5.67, 1.37, 14.86], [4.29, 6.06, 14.86], [5.67, 8.02, 14.86], [2.35, 4.69, 16.23], [0.97, 0.0, 16.23], [1.66, 4.69, 17.21], [1.66, 0.0, 17.21], [0.97, 4.69, 18.19], [2.35, 0.0, 18.19], [0.0, 4.69, 19.55], [3.32, 0.0, 19.55], [4.98, 7.04, 19.55], [4.98, 2.35, 19.55], [4.29, 8.02, 19.55], [5.67, 6.06, 19.55], [4.29, 1.37, 19.55], [5.67, 3.33, 19.55], [2.35, 9.37, 20.95], [0.98, 4.7, 20.93], [1.39, 0.11, 21.63], [1.2, 4.58, 22.1], [0.42, 0.27, 22.35], [1.41, 4.43, 23.29], [6.02, 9.34, 23.59], [2.79, 4.73, 24.24], [4.38, 2.28, 24.02], [4.43, 6.96, 23.5], [3.75, 3.29, 24.17], [4.98, 1.22, 23.9], [3.67, 6.02, 23.51], [5.19, 7.89, 23.42], [0.44, 9.09, 25.07], [1.69, 8.91, 25.23], [2.84, 8.77, 25.47], [5.4, 2.98, 47.8], [5.42, 5.32, 47.79], [2.09, 2.97, 45.89], [6.52, 2.19, 45.89], [5.41, 2.97, 43.97], [5.41, 5.32, 43.97], [2.09, 2.97, 42.05], [6.52, 2.18, 42.05], [5.41, 2.97, 40.13], [5.41, 5.31, 40.13], [2.09, 2.97, 38.2], [6.52, 2.18, 38.2], [5.41, 2.97, 36.28], [5.41, 5.31, 36.28], [2.09, 2.97, 34.35], [6.52, 2.18, 34.35], [5.41, 2.97, 32.43], [5.41, 5.31, 32.43], [2.09, 2.99, 30.52], [6.52, 2.18, 30.53], [5.44, 3.01, 28.63], [5.47, 5.35, 28.64], [1.85, 2.98, 27.09], [6.35, 2.44, 26.57], [6.11, 2.48, 49.01], [4.71, 5.82, 49.01], [0.98, 6.11, 47.8], [0.99, 8.45, 47.79], [4.31, 6.1, 45.89], [2.09, 5.32, 45.89], [0.99, 6.1, 43.97], [0.99, 8.45, 43.97], [4.31, 6.1, 42.05], [2.09, 5.31, 42.05], [0.99, 6.1, 40.13], [0.98, 8.44, 40.13], [4.31, 6.1, 38.2], [2.09, 5.31, 38.2], [0.99, 6.1, 36.28], [0.98, 8.44, 36.28], [4.31, 6.1, 34.35], [2.09, 5.31, 34.35], [0.99, 6.1, 32.43], [0.98, 8.44, 32.43], [4.32, 6.1, 30.53], [2.1, 5.35, 30.44], [1.03, 6.1, 28.42], [0.88, 8.46, 28.5], [4.45, 6.04, 26.71], [2.32, 5.17, 26.55], [1.69, 5.61, 49.01], [0.28, 8.95, 49.01], [3.19, 9.24, 47.8], [3.21, 2.19, 47.79], [6.52, 9.23, 45.89], [4.31, 8.45, 45.89], [3.2, 9.23, 43.97], [3.2, 2.19, 43.97], [6.52, 9.22, 42.05], [4.3, 8.44, 42.05], [3.2, 9.22, 40.13], [3.2, 2.18, 40.13], [6.52, 9.22, 38.2], [4.3, 8.44, 38.2], [3.2, 9.22, 36.28], [3.2, 2.18, 36.28], [6.52, 9.22, 34.35], [4.3, 8.44, 34.35], [3.2, 9.22, 32.43], [3.2, 2.18, 32.43], [6.49, 9.22, 30.49], [4.28, 8.43, 30.52], [3.12, 9.2, 28.64], [3.27, 2.14, 28.67], [6.25, 0.11, 26.72], [4.12, 8.36, 26.7], [3.9, 8.74, 49.01], [2.5, 2.69, 49.01]], "relaxed_positions_A": [[1.83, 4.97, 6.99], [1.46, 5.06, 8.1], [1.13, 5.14, 9.33], [6.59, 5.15, 10.43], [3.69, 0.44, 10.96], [4.73, 7.36, 10.56], [5.07, 2.67, 10.33], [3.88, 8.24, 10.81], [5.46, 6.46, 10.35], [4.66, 1.5, 10.21], [5.55, 3.74, 10.4], [2.43, 1.0, 11.86], [0.52, 5.23, 12.02], [1.7, 0.45, 12.69], [1.46, 4.98, 12.75], [0.97, 0.0, 13.49], [2.35, 4.69, 13.49], [0.0, 0.0, 14.86], [3.32, 4.69, 14.86], [4.98, 2.35, 14.86], [4.98, 7.04, 14.86], [4.29, 3.33, 14.86], [5.67, 1.37, 14.86], [4.29, 6.06, 14.86], [5.67, 8.02, 14.86], [2.35, 4.69, 16.23], [0.97, 0.0, 16.23], [1.66, 4.69, 17.21], [1.66, 0.0, 17.21], [0.97, 4.69, 18.19], [2.35, 0.0, 18.19], [0.0, 4.69, 19.55], [3.32, 0.0, 19.55], [4.98, 7.04, 19.55], [4.98, 2.35, 19.55], [4.29, 8.02, 19.55], [5.67, 6.06, 19.55], [4.29, 1.37, 19.55], [5.67, 3.33, 19.55], [2.36, 9.38, 20.93], [0.99, 4.68, 20.9], [1.38, 0.09, 21.62], [1.21, 4.56, 22.09], [0.4, 0.22, 22.32], [1.44, 4.42, 23.26], [6.02, 9.34, 23.61], [2.81, 4.77, 24.25], [4.39, 2.31, 23.98], [4.38, 6.98, 23.44], [3.78, 3.33, 24.12], [4.99, 1.25, 23.84], [3.62, 6.05, 23.4], [5.15, 7.92, 23.39], [0.45, 9.11, 25.04], [1.7, 8.92, 25.21], [2.84, 8.78, 25.52], [5.44, 2.99, 47.76], [5.46, 5.33, 47.76], [2.13, 2.99, 45.85], [6.56, 2.2, 45.85], [5.45, 2.98, 43.93], [5.45, 5.33, 43.93], [2.13, 2.98, 42.01], [6.55, 2.2, 42.01], [5.45, 2.98, 40.09], [5.45, 5.33, 40.09], [2.13, 2.98, 38.16], [6.55, 2.2, 38.16], [5.45, 2.98, 36.24], [5.45, 5.33, 36.24], [2.13, 2.98, 34.31], [6.55, 2.2, 34.32], [5.45, 2.98, 32.39], [5.45, 5.33, 32.39], [2.12, 3.0, 30.47], [6.56, 2.2, 30.47], [5.48, 3.06, 28.58], [5.48, 5.39, 28.57], [1.86, 3.04, 27.13], [6.36, 2.48, 26.49], [6.15, 2.49, 48.98], [4.75, 5.84, 48.97], [1.01, 6.12, 47.76], [1.03, 8.46, 47.76], [4.34, 6.12, 45.85], [2.13, 5.33, 45.85], [1.02, 6.11, 43.93], [1.03, 8.46, 43.93], [4.34, 6.11, 42.01], [2.13, 5.33, 42.01], [1.02, 6.11, 40.09], [1.02, 8.46, 40.09], [4.34, 6.11, 38.16], [2.13, 5.33, 38.16], [1.02, 6.11, 36.24], [1.02, 8.46, 36.24], [4.34, 6.11, 34.31], [2.13, 5.33, 34.32], [1.02, 6.11, 32.39], [1.02, 8.46, 32.39], [4.36, 6.11, 30.48], [2.14, 5.35, 30.4], [1.06, 6.09, 28.4], [0.9, 8.46, 28.46], [4.65, 5.98, 26.49], [2.45, 5.21, 26.56], [1.72, 5.62, 48.98], [0.32, 8.97, 48.97], [3.23, 9.25, 47.76], [3.24, 2.2, 47.76], [6.56, 9.25, 45.85], [4.34, 8.46, 45.85], [3.24, 9.24, 43.93], [3.24, 2.2, 43.93], [6.56, 9.24, 42.01], [4.34, 8.46, 42.01], [3.24, 9.24, 40.09], [3.23, 2.2, 40.09], [6.56, 9.24, 38.16], [4.34, 8.46, 38.16], [3.24, 9.24, 36.24], [3.23, 2.2, 36.24], [6.56, 9.24, 34.31], [4.34, 8.46, 34.32], [3.24, 9.24, 32.39], [3.23, 2.2, 32.39], [6.53, 9.23, 30.45], [4.32, 8.43, 30.49], [3.15, 9.19, 28.61], [3.32, 2.12, 28.61], [6.26, 0.13, 26.72], [4.17, 8.29, 26.7], [3.94, 8.75, 48.98], [2.53, 2.71, 48.97]], "largest_force_eV_per_A": 0.156}, "notes_on_the_results": {"warnings": ["The slab of SiC₂N₄ carries a field, by which its levels are put 0.51 eV higher at the interface than in its middle. The values are less sure for that.", "Alone, the slab of SiC₂N₄ has states deep in its gap, as a face that isn't fully reconstructed does. Its bare levels, the dipole and the work may therefore be far from a real surface's, and so may the line-up where the crystals hardly bond.", "Alone, the slab of Si has states deep in its gap, as a face that isn't fully reconstructed does. Its bare levels, the dipole and the work may therefore be far from a real surface's, and so may the line-up where the crystals hardly bond.", "The joined cell has rearranged, moving an atom of N in SiC₂N₄ by 2.2 Å, and another search could end elsewhere.", "Alone, the slab of SiC₂N₄ has rearranged, moving an atom of N by 3.5 Å. Its bare levels are that slab's, and the work is measured against it."]}, "run_times": ["structure search with the learned potential PET-MAD and D3 (134 atoms): 955 s on 16 vCPUs (AMD EPYC).", "r²SCAN+rVV10 potentials and edges of a bulk crystal in our DFT code, 2 runs (2 to 14 atoms): 5 s each on 16 vCPUs (AMD EPYC, Intel Xeon).", "HSE06 band edges of a bulk crystal in our DFT code, 2 runs (2 to 14 atoms): 6 to 7 s each on 16 vCPUs (AMD EPYC, Intel Xeon).", "r²SCAN+rVV10 relaxation of a slab in our DFT code, 3 runs (56 to 134 atoms): 45 to 531 s each on 16 vCPUs (AMD EPYC).", "r²SCAN+rVV10 single point of a slab in our DFT code, 3 runs (56 to 134 atoms): 13 to 80 s each on 16 vCPUs (AMD EPYC, Intel Xeon)."]}